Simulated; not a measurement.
{"subject": "Diffusion of Si in place of Al, with one Al vacancy, along the Σ3 (112)[1-10] symmetric tilt boundary of IrAl (CsCl type)", "series": ["Vacancies, alone or with a guest, diffusing along the Σ3 (112)[1-10] symmetric tilt boundary of IrAl (CsCl type), in which the moving element changes", "Diffusion of Si in place of Al, with one Al vacancy, along grain boundaries of IrAl (CsCl type), in which the boundary changes"], "method": "Plane-wave PAW r²SCAN, at a cutoff of 570 eV, with no spin–orbit coupling, zero-point energy, tunnelling or entropy. The periodic cell has 160 sites and one defect, 9.9 Å from its images. Its size is fixed, as are the atoms at its second boundary, 12.4 Å away. The perfect crystal's cell has 128 sites, and meshes that are about as dense. A learned potential proposed the defect's forms and the hops between them, some of several atoms at once, within about 4.5 Å of the boundary. An optimiser of ours then relaxed on r²SCAN's forces the forms that might be lowest, and the forms and saddles of the lowest routes, aiming at 0.03 eV/Å, on 4 k-points and with a Gaussian smearing of 0.25 eV. Those runs had no spin. It passed by those of the host's hops that the potential, corrected by the case's DFT results, put about 0.3 eV or more under their route's top. Hops in which atoms pass from site to site in a ring round the cell, or that take an antisite about half its width from the rest of the defect, were left out. Each relaxed hop was traced from end to end, in steps that move no atom by more than about 1 Å, so a short one may have no points but its ends and its top. No frequencies were calculated. Each energy is a single point on 27 k-points, with a search for lower electronic states, extrapolated from a smearing of 0.15 eV. There the program solves a few k-points and interpolates to the rest, and the search's trials take a coarser mesh. The other methods are such single points on r²SCAN's deciding structures, on 27 k-points, scaled to their own volume of IrAl: PBEsol (330 eV, lengths × 0.9984) and RPBE (330 eV, lengths × 1.0128). Lengths, charges and moments are r²SCAN's. A route is a chain of hops that carries Si on without end, at least partly along the named direction, and its migration barrier is its highest point over that defect's lowest form. A guest and its vacancy or extra atom travel together, within about half the cell's width, so routes on which they part are left out. Of the host's atoms only Al was sent from site to site, so forms and routes with antisites weren't sought, though any that turned up count. They could raise or lower the barrier. Each migration barrier counts from the lowest state in its own cell, so where the boundary binds the mover it can have a higher one than the crystal and still carry more.", "known_errors": "In random cases without a gap, a second search, twice as hard and on another potential, changed the easiest direction's value by 0.03 eV on average (2% of the mean value), and by over 0.1 eV in 4 of 32, and the other direction's by 0.02 eV on average (1% of the mean value), and by over 0.1 eV in 3 of 32. In tests, mostly of metals' grain boundaries, a new search in a cell of about twice the area changed the easiest direction's value by 0.15 eV on average (8% of the mean value), and by over 0.1 eV in 7 of 12, and the other direction's by 0.13 eV on average (6% of the mean value), and by over 0.1 eV in 3 of 11. One ordered boundary or interface at 0 K isn't a real one, which is more disordered and has many routes. Perfect IrAl is barely stable against vacancies, and in r²SCAN slightly unstable. ", "lab_check": "Too few measurements could be compared to pass or fail our migration barriers in conducting compounds. The mean error of r²SCAN was 1.56 eV for 3 loosely measured activation energies of guests in films of TiN (205% of their size, with all of ours too high). Such measurements disagree widely, and a film may have open gaps between its grains.", "clean_boundary": {"method": "r²SCAN", "crystal": "CsCl type", "sigma": 3, "disorientation_deg": 60.0, "energy_J_m2": 0.603, "excess_volume_A": 0.17, "work_of_separation_J_m2": 4.16, "roomiest_hole_radius_A": 1.9, "roomiest_hole_radius_in_the_bulk_A": 1.67, "repeat_in_coincidence_cells": 1, "found_by": "A search of 1,282 trials on interatomic potentials, ranked by the learned PET-MAD, varied the grains' slide, the boundary's number of atoms and its repeat, at the crystal's composition. r²SCAN relaxed the lowest candidates, and this is the lowest of those that ended soundly, or the simplest that ties with it."}, "in_the_perfect_crystal": [{"defect": "Si in place of Al, with one Al vacancy", "searched": {"PET-MAD": {"starts": 20, "forms": 4, "paths": 5}, "r²SCAN": {"forms": 2, "paths": 2}}, "forms": [{"form": "A", "Si": {"neighbours_A": {"Ir": [2.5, 2.5, 2.5, 2.5, 2.6, 2.6, 2.6, 2.6], "Al": [3.01, 3.01, 3.01, 3.01, 3.12]}, "next_atom_beyond_those_A": 4.12, "Voronoi_volume_A3": 13.2, "from_the_nearest_Al_site_A": 0.09, "Bader_charge_e": 1.23}, "emptiest_Al_site_before_it_was_emptied": {"neighbours_A": {"Ir": [2.59, 2.59, 2.59, 2.59, 2.59, 2.59, 2.59, 2.59], "Al": [2.99, 2.99, 2.99, 2.99, 2.99, 2.99]}, "next_atom_beyond_those_A": 4.23, "Voronoi_volume_A3": 13.4}, "nearest_atom_to_that_site_now_A": 2.58, "Si_to_that_A": 2.9, "over_the_lowest_form_eV": {"r²SCAN": 0.0}}, {"form": "B", "Si": {"neighbours_A": {"Ir": [2.52, 2.52, 2.55, 2.55, 2.55, 2.55, 2.57, 2.57], "Al": [3.0, 3.0, 3.0, 3.0, 3.04, 3.04]}, "next_atom_beyond_those_A": 4.21, "Voronoi_volume_A3": 13.0, "from_the_nearest_Al_site_A": 0.03, "Bader_charge_e": 1.26}, "emptiest_Al_site_before_it_was_emptied": {"neighbours_A": {"Ir": [2.59, 2.59, 2.59, 2.59, 2.59, 2.59, 2.59, 2.59], "Al": [2.99, 2.99, 2.99, 2.99, 2.99, 2.99]}, "next_atom_beyond_those_A": 4.23, "Voronoi_volume_A3": 13.4}, "nearest_atom_to_that_site_now_A": 2.6, "Si_to_that_A": 4.2, "over_the_lowest_form_eV": {"r²SCAN": 0.23}}], "main_hops": [{"hop": 1, "between_forms": ["A", "A"], "atoms_that_move_A": [["Si", 2.81]], "Si_at_the_top": {"neighbours_A": {"Ir": [2.24, 2.24, 2.24, 2.24]}, "next_atom_beyond_those_A": 3.33, "Voronoi_volume_A3": 16.6, "Bader_charge_e": 1.98}, "top_over_its_two_ends_eV": {"r²SCAN": [1.77, 1.77]}, "top_over_the_lowest_form_eV": {"r²SCAN": 1.77}}, {"hop": 2, "between_forms": ["A", "B"], "atoms_that_move_A": [["Al", 2.86]], "Al_at_the_top": {"neighbours_A": {"Ir": [2.29, 2.29, 2.31, 2.31]}, "next_atom_beyond_those_A": 3.28, "Voronoi_volume_A3": 17.2, "Bader_charge_e": 2.19}, "top_over_its_two_ends_eV": {"r²SCAN": [2.63, 2.4]}, "top_over_the_lowest_form_eV": {"r²SCAN": 2.63}}], "lowest_route_in_any_direction": {"hops_in_a_repeat": 5, "repeat_A": 2.99, "highest_hop": 2, "migration_barrier_eV": {"r²SCAN": 2.63, "PBEsol": 2.56, "RPBE": 2.32}}}], "at_the_boundary": [{"defect": "Si in place of Al, with one Al vacancy", "searched": {"PET-MAD": {"starts": 76, "forms": 49, "paths": 104}, "r²SCAN": {"forms": 19, "paths": 13, "further_tops_looked_at": 2}}, "forms": [{"form": "A", "Si": {"height_A": 2.43, "neighbours_A": {"Ir": [2.44, 2.48, 2.52, 2.53, 2.54, 2.62, 2.64, 2.67], "Al": [2.97, 3.04, 3.04, 3.07, 3.16]}, "next_atom_beyond_those_A": 4.09, "Voronoi_volume_A3": 13.4, "from_the_nearest_Al_site_A": 0.11, "Bader_charge_e": 1.26}, "emptiest_Al_site_before_it_was_emptied": {"height_A": 1.33, "neighbours_A": {"Ir": [2.58, 2.58, 2.58, 2.58, 2.61, 2.65, 2.65], "Al": [2.67, 2.95, 2.95, 2.98, 3.03, 3.03]}, "next_atom_beyond_those_A": 3.73, "Voronoi_volume_A3": 13.9}, "nearest_atom_to_that_site_now_A": 2.31, "Si_to_that_A": 2.85, "over_the_lowest_form_eV": {"r²SCAN": 0.0}}, {"form": "B", "Si": {"height_A": 3.65, "neighbours_A": {"Ir": [2.43, 2.49, 2.49, 2.5, 2.61, 2.61, 2.61, 2.63], "Al": [3.0, 3.0, 3.03, 3.03, 3.13]}, "next_atom_beyond_those_A": 4.12, "Voronoi_volume_A3": 13.2, "from_the_nearest_Al_site_A": 0.11, "Bader_charge_e": 1.31}, "emptiest_Al_site_before_it_was_emptied": {"height_A": 1.33, "neighbours_A": {"Ir": [2.58, 2.58, 2.58, 2.58, 2.61, 2.65, 2.65], "Al": [2.67, 2.95, 2.95, 2.98, 3.03, 3.03]}, "next_atom_beyond_those_A": 3.73, "Voronoi_volume_A3": 13.9}, "nearest_atom_to_that_site_now_A": 2.31, "Si_to_that_A": 2.88, "over_the_lowest_form_eV": {"r²SCAN": 0.03}}, {"form": "C", "Si": {"height_A": 1.36, "neighbours_A": {"Ir": [2.47, 2.52, 2.52, 2.55, 2.55, 2.58, 2.59], "Al": [2.67, 2.97, 2.97, 2.98, 3.08, 3.08]}, "next_atom_beyond_those_A": 3.73, "Voronoi_volume_A3": 13.2, "from_the_nearest_Al_site_A": 0.03, "Bader_charge_e": 1.14}, "emptiest_Al_site_before_it_was_emptied": {"height_A": 1.33, "neighbours_A": {"Ir": [2.58, 2.58, 2.58, 2.58, 2.61, 2.65, 2.65], "Al": [2.67, 2.95, 2.95, 2.98, 3.03, 3.03]}, "next_atom_beyond_those_A": 3.73, "Voronoi_volume_A3": 13.9}, "nearest_atom_to_that_site_now_A": 2.32, "Si_to_that_A": 5.18, "over_the_lowest_form_eV": {"r²SCAN": 0.1}}, {"form": "D", "Si": {"height_A": 2.47, "neighbours_A": {"Ir": [2.46, 2.5, 2.51, 2.52, 2.57, 2.58, 2.61, 2.61], "Al": [3.0, 3.03, 3.04, 3.08, 3.08, 3.16]}, "next_atom_beyond_those_A": 4.2, "Voronoi_volume_A3": 13.1, "from_the_nearest_Al_site_A": 0.04, "Bader_charge_e": 1.3}, "emptiest_Al_site_before_it_was_emptied": {"height_A": 1.33, "neighbours_A": {"Ir": [2.58, 2.58, 2.58, 2.58, 2.61, 2.65, 2.65], "Al": [2.67, 2.95, 2.95, 2.98, 3.03, 3.03]}, "next_atom_beyond_those_A": 3.73, "Voronoi_volume_A3": 13.9}, "nearest_atom_to_that_site_now_A": 2.2, "Si_to_that_A": 4.66, "over_the_lowest_form_eV": {"r²SCAN": 0.21}}, {"form": "E", "Si": {"height_A": 1.45, "neighbours_A": {"Ir": [2.47, 2.48, 2.49, 2.49, 2.57, 2.62, 2.64], "Al": [2.72, 2.96, 2.96, 3.08, 3.08]}, "next_atom_beyond_those_A": 3.81, "Voronoi_volume_A3": 13.5, "from_the_nearest_Al_site_A": 0.11, "Bader_charge_e": 1.08}, "emptiest_Al_site_before_it_was_emptied": {"height_A": 3.75, "neighbours_A": {"Ir": [2.53, 2.59, 2.59, 2.59, 2.6, 2.6, 2.6, 2.6], "Al": [2.98, 2.99, 2.99, 3.0, 3.01, 3.01]}, "next_atom_beyond_those_A": 4.19, "Voronoi_volume_A3": 13.4}, "nearest_atom_to_that_site_now_A": 2.52, "Si_to_that_A": 2.88, "over_the_lowest_form_eV": {"r²SCAN": 0.22}}, {"form": "F", "Si": {"height_A": 1.41, "neighbours_A": {"Ir": [2.46, 2.46, 2.49, 2.54, 2.6, 2.63, 2.63], "Al": [2.69, 2.95, 2.99]}, "next_atom_beyond_those_A": 3.08, "Voronoi_volume_A3": 13.7, "from_the_nearest_Al_site_A": 0.14, "Bader_charge_e": 1.03}, "emptiest_Al_site_before_it_was_emptied": {"height_A": 2.49, "neighbours_A": {"Ir": [2.55, 2.55, 2.58, 2.6, 2.62, 2.62, 2.63, 2.63], "Al": [2.95, 2.95, 3.01, 3.01, 3.02, 3.06]}, "next_atom_beyond_those_A": 4.23, "Voronoi_volume_A3": 13.5}, "nearest_atom_to_that_site_now_A": 2.53, "Si_to_that_A": 2.82, "over_the_lowest_form_eV": {"r²SCAN": 0.28}}, {"form": "G", "Si": {"height_A": 2.54, "neighbours_A": {"Ir": [2.45, 2.51, 2.52, 2.53, 2.53, 2.59, 2.64, 2.64], "Al": [2.97, 3.02, 3.02, 3.07, 3.1]}, "next_atom_beyond_those_A": 4.13, "Voronoi_volume_A3": 13.3, "from_the_nearest_Al_site_A": 0.09, "Bader_charge_e": 1.25}, "emptiest_Al_site_before_it_was_emptied": {"height_A": 3.75, "neighbours_A": {"Ir": [2.53, 2.59, 2.59, 2.59, 2.6, 2.6, 2.6, 2.6], "Al": [2.98, 2.99, 2.99, 3.0, 3.01, 3.01]}, "next_atom_beyond_those_A": 4.19, "Voronoi_volume_A3": 13.4}, "nearest_atom_to_that_site_now_A": 2.51, "Si_to_that_A": 2.92, "over_the_lowest_form_eV": {"r²SCAN": 0.35}}, {"form": "H", "Si": {"height_A": 3.71, "neighbours_A": {"Ir": [2.42, 2.51, 2.51, 2.52, 2.59, 2.6, 2.6, 2.61], "Al": [2.99, 3.0, 3.03, 3.03, 3.11]}, "next_atom_beyond_those_A": 4.08, "Voronoi_volume_A3": 13.2, "from_the_nearest_Al_site_A": 0.08, "Bader_charge_e": 1.29}, "emptiest_Al_site_before_it_was_emptied": {"height_A": 2.49, "neighbours_A": {"Ir": [2.55, 2.55, 2.58, 2.6, 2.62, 2.62, 2.63, 2.63], "Al": [2.95, 2.95, 3.01, 3.01, 3.02, 3.06]}, "next_atom_beyond_those_A": 4.23, "Voronoi_volume_A3": 13.5}, "nearest_atom_to_that_site_now_A": 2.53, "Si_to_that_A": 2.93, "over_the_lowest_form_eV": {"r²SCAN": 0.42}}, {"form": "I", "Si": {"height_A": 1.4, "neighbours_A": {"Ir": [2.49, 2.5, 2.51, 2.53, 2.56, 2.57, 2.62], "Al": [2.69, 2.95, 2.96, 3.05, 3.06, 3.1]}, "next_atom_beyond_those_A": 3.75, "Voronoi_volume_A3": 13.3, "from_the_nearest_Al_site_A": 0.07, "Bader_charge_e": 1.09}, "emptiest_Al_site_before_it_was_emptied": {"height_A": 3.75, "neighbours_A": {"Ir": [2.53, 2.59, 2.59, 2.59, 2.6, 2.6, 2.6, 2.6], "Al": [2.98, 2.99, 2.99, 3.0, 3.01, 3.01]}, "next_atom_beyond_those_A": 4.19, "Voronoi_volume_A3": 13.4}, "nearest_atom_to_that_site_now_A": 2.53, "Si_to_that_A": 5.12, "over_the_lowest_form_eV": {"r²SCAN": 0.44}}, {"form": "J", "Si": {"height_A": 2.46, "neighbours_A": {"Ir": [2.46, 2.46, 2.51, 2.53, 2.58, 2.6, 2.6, 2.61], "Al": [2.99, 2.99, 3.05, 3.05, 3.06, 3.12]}, "next_atom_beyond_those_A": 4.19, "Voronoi_volume_A3": 13.0, "from_the_nearest_Al_site_A": 0.05, "Bader_charge_e": 1.32}, "emptiest_Al_site_before_it_was_emptied": {"height_A": 2.49, "neighbours_A": {"Ir": [2.55, 2.55, 2.58, 2.6, 2.62, 2.62, 2.63, 2.63], "Al": [2.95, 2.95, 3.01, 3.01, 3.02, 3.06]}, "next_atom_beyond_those_A": 4.23, "Voronoi_volume_A3": 13.5}, "nearest_atom_to_that_site_now_A": 2.56, "Si_to_that_A": 4.95, "over_the_lowest_form_eV": {"r²SCAN": 0.67}}], "main_hops": [{"hop": 1, "between_forms": ["A", "F"], "atoms_that_move_A": [["Si", 2.71]], "Si_at_the_top": {"height_A": 1.68, "neighbours_A": {"Ir": [2.23, 2.27, 2.28, 2.37]}, "next_atom_beyond_those_A": 3.11, "Voronoi_volume_A3": 16.9, "Bader_charge_e": 1.79}, "top_over_its_two_ends_eV": {"r²SCAN": [1.29, 1.02]}, "top_over_the_lowest_form_eV": {"r²SCAN": 1.29}}, {"hop": 2, "between_forms": ["D", "J"], "atoms_that_move_A": [["Al", 2.79]], "Al_at_the_top": {"height_A": 1.68, "neighbours_A": {"Ir": [2.32, 2.36, 2.36, 2.41]}, "next_atom_beyond_those_A": 3.1, "Voronoi_volume_A3": 17.7, "Bader_charge_e": 2.14}, "top_over_its_two_ends_eV": {"r²SCAN": [1.93, 1.47]}, "top_over_the_lowest_form_eV": {"r²SCAN": 2.14}}, {"hop": 3, "between_forms": ["G", "H"], "atoms_that_move_A": [["Si", 2.84]], "Si_at_the_top": {"height_A": 3.15, "neighbours_A": {"Ir": [2.21, 2.24, 2.24, 2.26]}, "next_atom_beyond_those_A": 3.26, "Voronoi_volume_A3": 16.7, "Bader_charge_e": 1.99}, "top_over_its_two_ends_eV": {"r²SCAN": [1.87, 1.8]}, "top_over_the_lowest_form_eV": {"r²SCAN": 2.22}}, {"hop": 4, "between_forms": ["one that isn't listed", "one that isn't listed"], "atoms_that_move_A": [["Al", 2.92]], "Al_at_the_top": {"height_A": 1.27, "neighbours_A": {"Ir": [2.32, 2.33, 2.38, 2.39]}, "next_atom_beyond_those_A": 3.0, "Voronoi_volume_A3": 18.0, "Bader_charge_e": 2.16}, "top_over_the_lowest_form_eV": {"r²SCAN": 2.68}}, {"hop": 5, "between_forms": ["H", "one that isn't listed"], "atoms_that_move_A": [["Al", 2.93]], "Al_at_the_top": {"height_A": 1.28, "neighbours_A": {"Ir": [2.31, 2.31, 2.37, 2.4]}, "next_atom_beyond_those_A": 2.95, "Voronoi_volume_A3": 17.8, "Bader_charge_e": 2.17}, "top_over_the_lowest_form_eV": {"r²SCAN": 2.73}}, {"hop": 6, "between_forms": ["I", "E"], "atoms_that_move_A": [["Al", 2.92], ["Al", 2.91]], "Al_at_the_top": {"height_A": 4.3, "neighbours_A": {"Ir": [2.29, 2.31, 2.34, 2.34]}, "next_atom_beyond_those_A": 3.15, "Voronoi_volume_A3": 17.3, "Bader_charge_e": 2.19}, "top_over_its_two_ends_eV": {"r²SCAN": [2.37, 2.59]}, "top_over_the_lowest_form_eV": {"r²SCAN": 2.81}}], "lowest_route_along_[1-10]": {"hops_in_a_repeat": 14, "repeat_A": {"[1-10]": 4.23, "[11-1]": 0.0}, "highest_hop": 2, "migration_barrier_eV": {"r²SCAN": 2.14, "PBEsol": 2.08, "RPBE": 1.84}}, "lowest_route_along_[11-1]": {"hops_in_a_repeat": 12, "repeat_A": {"[1-10]": 0.0, "[11-1]": 5.18}, "highest_hop": 6, "migration_barrier_eV": {"r²SCAN": 2.81, "PBEsol": 2.75, "RPBE": 2.47}}}], "result": {"in the perfect crystal": {"migration_barrier_eV": {"r²SCAN": 2.63, "PBEsol": 2.56, "RPBE": 2.32}}, "along [1-10]": {"migration_barrier_eV": {"r²SCAN": 2.14, "PBEsol": 2.08, "RPBE": 1.84}}, "along [11-1]": {"migration_barrier_eV": {"r²SCAN": 2.81, "PBEsol": 2.75, "RPBE": 2.47}}, "segregation_energy_eV_negative_if_bound": {"r²SCAN": 0.07, "PBEsol": 0.06, "RPBE": 0.09}, "easiest_top_over_the_lowest_state_in_the_perfect_crystal_eV": {"r²SCAN": 2.21, "PBEsol": 2.14, "RPBE": 1.93}, "easiest_direction_less_the_perfect_crystal_eV": {"r²SCAN": -0.49, "PBEsol": -0.48, "RPBE": -0.48}, "agreement": "The methods agree on the sign. In r²SCAN, PBEsol and RPBE the migration barrier is lower along the boundary. They span 0.01 eV, or 2% of the largest.", "with_the_segregation_energy_counted": {"about": "That difference plus the segregation energy is the change in the activation energy of the flux that this defect carries, while it's dilute and in equilibrium with the perfect crystal. A strongly bound one soon fills its sites, and then gains less. Another defect may carry more.", "easiest_direction_less_the_perfect_crystal_eV": {"r²SCAN": -0.42, "PBEsol": -0.42, "RPBE": -0.39}, "agreement": "The methods agree on the sign. In r²SCAN, PBEsol and RPBE that flux has a lower activation energy along the boundary. They span 0.03 eV, or 7% of the largest."}, "log10_rates": {"about": "The common logarithm of (kT/h) exp(−E/kT), per second, with that migration barrier as E. The prefactor is assumed, and entropies and correlation are left out, so it may be off by a few powers of ten. It's for a defect that is already there.", "at_100_C": {"easiest direction": {"r²SCAN": -16.0, "PBEsol": -15.2, "RPBE": -12.0, "spread": 4.0}, "perfect crystal": {"r²SCAN": -22.6, "PBEsol": -21.7, "RPBE": -18.4, "spread": 4.2}}, "at_400_C": {"easiest direction": {"r²SCAN": -2.9, "PBEsol": -2.4, "RPBE": -0.6, "spread": 2.3}, "perfect crystal": {"r²SCAN": -6.5, "PBEsol": -6.0, "RPBE": -4.2, "spread": 2.3}}}}, "structures": {"of": "Si in place of Al, with one Al vacancy, at the boundary, relaxed in r²SCAN", "cell_A": [[8.4672, 5.1851, 0.0], [-8.4672, 5.1851, 0.0], [0.0, 0.0, 24.7844]], "boundary_at_z_A": 12.39, "symbols": "Ir Ir Ir Ir Ir Ir Ir Ir Ir Ir Ir Ir Al Al Al Al Al Al Al Al Al Al Al Al Ir Ir Ir Ir Ir Ir Ir Ir Ir Ir Ir Ir Ir Ir Ir Ir Ir Ir Ir Ir Ir Ir Ir Ir Ir Ir Ir Ir Ir Ir Ir Ir Ir Ir Ir Ir Ir Ir Ir Ir Ir Ir Ir Ir Ir Ir Ir Ir Ir Ir Ir Ir Ir Ir Ir Ir Ir Ir Ir Ir Ir Ir Ir Ir Ir Ir Ir Ir Al Al Al Al Al Al Al Al Al Al Al Al Al Al Al Al Al Al Al Al Al Al Al Al Al Al Al Al Al Al Al Al Al Al Al Al Al Al Al Al Al Al Al Al Al Al Al Al Al Al Al Al Al Al Al Al Al Al Al Al Al Al Al Al Al Al Si", "lowest_form_A": [[-2.12, 6.96, 0.0], [-4.23, 8.66, 1.37], [-4.23, 8.66, 23.42], [2.12, 1.78, 0.0], [0.0, 3.48, 1.37], [0.0, 3.48, 23.42], [2.12, 6.96, 0.0], [0.0, 8.66, 1.37], [0.0, 8.66, 23.42], [6.35, 6.96, 0.0], [4.23, 8.66, 1.37], [4.23, 8.66, 23.42], [-2.12, 9.56, 0.0], [-4.23, 6.09, 1.33], [-4.23, 6.09, 23.45], [2.12, 4.37, 0.0], [0.0, 0.9, 1.33], [0.0, 0.9, 23.45], [2.12, 9.56, 0.0], [0.0, 6.09, 1.33], [0.0, 6.09, 23.45], [6.35, 9.56, 0.0], [4.23, 6.09, 1.33], [4.23, 6.09, 23.45], [-2.12, 5.2, 2.53], [-4.23, 6.92, 3.79], [-2.12, 8.65, 4.99], [-4.23, 5.2, 6.21], [-2.1, 6.92, 7.46], [-4.2, 8.62, 8.64], [-2.12, 10.32, 9.88], [-4.18, 6.95, 11.02], [-2.01, 8.56, 12.38], [-4.24, 6.89, 13.73], [-2.14, 10.33, 14.88], [-4.24, 8.63, 16.12], [-2.11, 6.9, 17.35], [-4.24, 5.18, 18.58], [-2.12, 8.64, 19.79], [-4.23, 6.92, 21.0], [-2.12, 5.2, 22.25], [2.12, 0.02, 2.53], [0.0, 1.74, 3.78], [2.12, 3.46, 4.99], [-0.0, 0.0, 6.21], [2.11, 1.73, 7.43], [-0.0, 3.44, 8.62], [2.12, 5.19, 9.88], [-0.0, 1.73, 11.02], [1.99, 3.38, 12.41], [-0.01, 1.7, 13.75], [2.13, 5.16, 14.88], [-0.0, 3.43, 16.16], [2.11, 1.71, 17.35], [-0.0, -0.01, 18.58], [2.12, 3.45, 19.79], [-0.0, 1.73, 21.0], [2.12, 0.01, 22.26], [2.12, 5.2, 2.53], [-0.0, 6.92, 3.78], [2.12, 8.65, 4.98], [0.0, 5.19, 6.21], [2.13, 6.92, 7.42], [-0.02, 8.62, 8.63], [2.12, 10.38, 9.87], [-0.06, 6.94, 10.99], [2.11, 8.6, 12.39], [0.01, 6.88, 13.74], [2.12, 10.34, 14.91], [-0.0, 8.62, 16.16], [2.12, 6.9, 17.36], [0.0, 5.18, 18.58], [2.12, 8.64, 19.8], [-0.0, 6.91, 21.0], [2.12, 5.2, 22.26], [6.35, 5.2, 2.53], [4.23, 6.92, 3.78], [6.35, 8.65, 4.99], [4.23, 5.19, 6.21], [6.34, 6.91, 7.42], [4.24, 8.64, 8.62], [6.36, 10.4, 9.86], [4.24, 6.94, 11.03], [6.35, 8.6, 12.39], [4.23, 6.86, 13.72], [6.35, 10.34, 14.91], [4.23, 8.62, 16.15], [6.34, 6.9, 17.36], [4.23, 5.18, 18.57], [6.35, 8.64, 19.8], [4.23, 6.92, 21.0], [6.35, 5.2, 22.25], [-2.12, 7.79, 2.5], [-4.24, 9.52, 3.76], [-2.12, 6.06, 4.99], [-4.23, 7.79, 6.24], [-2.12, 9.52, 7.43], [-4.25, 6.04, 8.65], [-2.12, 5.98, 12.41], [-4.24, 9.46, 13.37], [-2.13, 7.76, 14.86], [-4.24, 6.04, 16.12], [-2.12, 9.49, 17.33], [-4.24, 7.78, 18.55], [-2.12, 6.04, 19.8], [-4.24, 9.51, 21.03], [-2.12, 7.78, 22.28], [2.12, 2.6, 2.5], [0.0, 4.33, 3.75], [2.12, 0.87, 4.98], [-0.0, 2.59, 6.21], [2.13, 4.32, 7.46], [-0.03, 0.84, 8.67], [2.16, 2.64, 9.94], [-0.0, 4.32, 11.06], [2.13, 0.82, 12.38], [-0.01, 4.29, 13.72], [2.12, 2.58, 14.87], [-0.02, 0.83, 16.12], [2.12, 4.31, 17.33], [-0.0, 2.58, 18.58], [2.12, 0.86, 19.8], [0.0, 4.32, 21.03], [2.12, 2.6, 22.28], [2.12, 7.79, 2.5], [-0.0, 9.52, 3.75], [2.12, 6.05, 4.98], [0.0, 7.78, 6.21], [2.11, 9.51, 7.44], [0.05, 6.02, 8.65], [2.12, 7.78, 9.91], [0.02, 9.52, 11.07], [2.12, 5.98, 12.35], [0.01, 9.47, 13.72], [2.12, 7.75, 14.87], [0.02, 6.02, 16.11], [2.12, 9.49, 17.34], [0.0, 7.77, 18.58], [2.12, 6.04, 19.81], [-0.0, 9.51, 21.03], [2.12, 7.78, 22.28], [6.35, 7.79, 2.5], [4.23, 9.52, 3.75], [6.35, 6.05, 4.98], [4.24, 7.78, 6.21], [6.36, 9.51, 7.44], [4.24, 6.01, 8.71], [6.34, 7.78, 9.9], [4.24, 9.5, 11.05], [6.34, 5.98, 12.35], [4.23, 9.45, 13.71], [6.34, 7.75, 14.87], [4.23, 6.01, 16.1], [6.35, 9.49, 17.35], [4.23, 7.77, 18.58], [6.35, 6.04, 19.81], [4.23, 9.51, 21.03], [6.35, 7.78, 22.28], [-2.17, 7.84, 9.96]], "top_of_the_easiest_route_A": [[-2.12, 6.96, 0.0], [-4.23, 8.66, 1.37], [-4.23, 8.66, 23.42], [2.12, 1.78, 0.0], [0.0, 3.48, 1.37], [0.0, 3.48, 23.42], [2.12, 6.96, 0.0], [0.0, 8.66, 1.37], [0.0, 8.66, 23.42], [6.35, 6.96, 0.0], [4.23, 8.66, 1.37], [4.23, 8.66, 23.42], [-2.12, 9.56, 0.0], [-4.23, 6.09, 1.33], [-4.23, 6.09, 23.45], [2.12, 4.37, 0.0], [0.0, 0.9, 1.33], [0.0, 0.9, 23.45], [2.12, 9.56, 0.0], [0.0, 6.09, 1.33], [0.0, 6.09, 23.45], [6.35, 9.56, 0.0], [4.23, 6.09, 1.33], [4.23, 6.09, 23.45], [-2.11, 5.2, 2.52], [-4.23, 6.92, 3.78], [-2.11, 8.64, 4.98], [-4.22, 5.19, 6.2], [-2.1, 6.92, 7.45], [-4.18, 8.64, 8.63], [-2.11, 10.34, 9.84], [-4.13, 6.96, 10.97], [-1.88, 8.6, 12.1], [-4.4, 6.64, 13.68], [-2.08, 10.46, 14.98], [-4.28, 8.63, 16.22], [-2.13, 6.88, 17.38], [-4.26, 5.16, 18.59], [-2.12, 8.64, 19.82], [-4.24, 6.91, 21.01], [-2.12, 5.2, 22.26], [2.12, 0.02, 2.53], [0.01, 1.74, 3.78], [2.12, 3.46, 4.99], [0.01, 0.0, 6.2], [2.13, 1.73, 7.42], [0.02, 3.45, 8.62], [2.16, 5.16, 9.88], [0.0, 1.72, 11.01], [2.02, 3.37, 12.36], [-0.01, 1.72, 13.76], [2.1, 5.17, 14.92], [-0.01, 3.44, 16.17], [2.1, 1.7, 17.38], [-0.02, -0.01, 18.6], [2.11, 3.45, 19.81], [-0.0, 1.73, 21.02], [2.11, 0.01, 22.26], [2.12, 5.2, 2.53], [0.01, 6.92, 3.78], [2.13, 8.65, 4.98], [0.01, 5.19, 6.2], [2.14, 6.92, 7.42], [-0.01, 8.63, 8.61], [2.15, 10.36, 9.86], [0.02, 6.91, 10.95], [2.12, 8.57, 12.37], [-0.03, 6.89, 13.7], [2.06, 10.31, 14.94], [-0.02, 8.61, 16.18], [2.1, 6.89, 17.38], [-0.0, 5.17, 18.58], [2.1, 8.63, 19.81], [-0.01, 6.91, 21.01], [2.11, 5.2, 22.26], [6.35, 5.2, 2.53], [4.24, 6.92, 3.78], [6.36, 8.65, 4.98], [4.24, 5.19, 6.2], [6.36, 6.92, 7.41], [4.25, 8.64, 8.63], [6.37, 10.39, 9.86], [4.25, 6.88, 11.05], [6.38, 8.59, 12.37], [4.23, 6.88, 13.76], [6.32, 10.34, 14.91], [4.2, 8.61, 16.19], [6.34, 6.92, 17.4], [4.23, 5.18, 18.6], [6.34, 8.65, 19.82], [4.23, 6.92, 21.02], [6.35, 5.2, 22.27], [-2.12, 7.79, 2.49], [-4.23, 9.52, 3.75], [-2.11, 6.05, 4.97], [-4.22, 7.79, 6.21], [-2.11, 9.53, 7.41], [-4.23, 6.04, 8.64], [-4.24, 9.5, 11.3], [-2.14, 6.02, 12.48], [-3.19, 8.58, 14.07], [-4.22, 6.04, 16.12], [-2.13, 9.46, 17.33], [-4.23, 7.76, 18.59], [-2.13, 6.05, 19.78], [-4.24, 9.51, 21.03], [-2.12, 7.78, 22.28], [2.12, 2.6, 2.5], [0.01, 4.33, 3.75], [2.13, 0.87, 4.97], [0.01, 2.6, 6.2], [2.14, 4.32, 7.44], [0.01, 0.85, 8.65], [2.16, 2.59, 9.91], [0.01, 4.32, 11.07], [2.04, 0.78, 12.38], [-0.0, 4.3, 13.74], [2.14, 2.61, 14.86], [0.01, 0.84, 16.16], [2.1, 4.32, 17.35], [-0.01, 2.58, 18.59], [2.11, 0.85, 19.81], [-0.01, 4.33, 21.03], [2.12, 2.6, 22.28], [2.12, 7.79, 2.49], [0.0, 9.52, 3.75], [2.12, 6.05, 4.97], [0.01, 7.78, 6.2], [2.13, 9.51, 7.43], [0.05, 6.01, 8.63], [2.15, 7.76, 9.9], [0.11, 9.54, 11.04], [2.09, 5.97, 12.44], [-0.05, 9.44, 13.76], [2.08, 7.74, 14.89], [-0.04, 6.06, 16.09], [2.07, 9.48, 17.35], [-0.02, 7.76, 18.57], [2.11, 6.04, 19.81], [-0.01, 9.51, 21.04], [2.11, 7.78, 22.28], [6.35, 7.79, 2.5], [4.24, 9.52, 3.75], [6.36, 6.06, 4.97], [4.25, 7.78, 6.2], [6.37, 9.51, 7.43], [4.25, 6.04, 8.66], [6.35, 7.77, 9.9], [4.26, 9.51, 11.1], [6.36, 5.98, 12.42], [4.22, 9.35, 13.76], [6.33, 7.81, 14.89], [4.21, 6.01, 16.11], [6.34, 9.5, 17.35], [4.22, 7.76, 18.59], [6.34, 6.04, 19.82], [4.22, 9.51, 21.03], [6.35, 7.79, 22.29], [-2.1, 7.76, 9.84]]}, "run_times": ["search for forms and paths on the learned potential PET-MAD (159 atoms): 899 s on 16 vCPUs (AMD EPYC).", "r²SCAN relaxations of forms, paths and saddles in the DFT code, 39 runs (127 to 159 atoms): 234 to 4,232 s each on 8 vCPUs (AMD EPYC, AMD EPYC 9755, Intel Xeon).", "search for forms and paths on the learned potential PET-MAD, 11 runs (127 to 159 atoms): 3 to 189 s each on 8 vCPUs (AMD EPYC, Intel Xeon).", "r²SCAN single point, with a search for lower electronic states, in the DFT code, 16 runs (159 atoms): 47 to 61 s each on one H100.", "PBEsol stresses of the perfect crystal, for its lattice, in the DFT code (2 atoms): 8 s on 16 vCPUs (AMD EPYC).", "PBEsol single point, with a search for lower electronic states, in the DFT code, 6 runs (127 to 159 atoms): 17 to 21 s each on one H100.", "RPBE stresses of the perfect crystal, for its lattice, in the DFT code (2 atoms): 8 s on 16 vCPUs (AMD EPYC).", "RPBE single point, with a search for lower electronic states, in the DFT code, 6 runs (127 to 159 atoms): 17 to 25 s each on one H100.", "r²SCAN single point, with a search for lower electronic states, in the DFT code, 6 runs (127 to 160 atoms): 267 to 694 s each on 16 vCPUs (AMD EPYC, Intel Xeon).", "PBEsol single point, with a search for lower electronic states, in the DFT code, 2 runs (128 to 160 atoms): 93 to 241 s each on 16 vCPUs (AMD EPYC).", "RPBE single point, with a search for lower electronic states, in the DFT code, 2 runs (128 to 160 atoms): 83 to 266 s each on 16 vCPUs (AMD EPYC)."]}